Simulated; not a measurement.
{"series": "Adsorption of ammonia and the primary amines, RNH2, on amorphous Si₂N₂O with 1.7 NH₂, 3.4 OH and 3.4 NH per nm²", "what_changes": "the group R", "about": "These values are gathered from the members' own records, and the series may have further members that aren't given here. A pair of members is compared in the methods that have both. The methods disagree on it if two put it in opposite orders, each by more than any stated margin, and it's otherwise too close to tell if one is within that margin. Signs are counted likewise. A percentage is null where the mean size is within the margin. Agreement between methods doesn't show that they're right.", "quantities": [{"quantity": "adsorption energy, in eV", "methods_and_checks": ["Plane-wave PAW DFT, with one adsorbate in a periodic slab's cell. A learned potential proposed the poses, r²SCAN+rVV10 relaxed the best, and the other functionals took its lowest structure, which they relaxed again on metals and left as it was elsewhere, so another form may be lower in them. Each value is for the lowest structure found in which the adsorbate stays whole, counted from the clean slab and the free adsorbate, and is negative for binding. A member that reacted in every start, or in effect in its lowest structure, is missing. Reactions weren't searched for and no barrier was calculated, so a member with no remark on a lower product may be only metastable too. Members can also differ in their cell, as each one's coverage shows, and unlike surfaces in their slab's thickness and in how fully they're ended."], "members": [{"member": "NH3", "note": "0.8 per nm²; hydrogen-bonded; counted from a metastable form of the clean slab; its class is unchecked against measurements", "r²SCAN+rVV10": -0.74, "rev-vdW-DF2": -0.73, "RPBE-D3": -0.67, "HSE06-D3": -0.75, "ωB97M-V": -0.62}, {"member": "BuNH2", "note": "0.8 per nm²; hydrogen-bonded; counted from a metastable form of the clean slab; its class is unchecked against measurements", "r²SCAN+rVV10": -0.98, "rev-vdW-DF2": -0.94, "RPBE-D3": -0.9, "HSE06-D3": -0.99, "ωB97M-V": -0.87}, {"member": "aniline", "note": "0.8 per nm²; hydrogen-bonded; counted from a metastable form of the clean slab; its class is unchecked against measurements", "r²SCAN+rVV10": -0.83, "rev-vdW-DF2": -0.79, "RPBE-D3": -0.79, "HSE06-D3": -0.89, "ωB97M-V": -0.78}], "agreement": {"margin": 0.05, "all methods": {"on_each_member's_sign": {"agree": 3, "disagree": 0}, "on_each_pair's_order": {"agree": 3, "disagree": 0}}, "rev-vdW-DF2 against r²SCAN+rVV10": {"on_each_member's_sign": {"agree": 3, "disagree": 0}, "on_each_pair's_order": {"agree": 3, "disagree": 0}, "mean_difference": 0.03, "mean_absolute_difference_as_percent_of_the_mean_size": 3.5, "mean_absolute_difference_in_changes_between_members_as_percent_of_their_mean_size": 12.5}, "RPBE-D3 against r²SCAN+rVV10": {"on_each_member's_sign": {"agree": 3, "disagree": 0}, "on_each_pair's_order": {"agree": 3, "disagree": 0}, "mean_difference": 0.0633, "mean_absolute_difference_as_percent_of_the_mean_size": 7.5, "mean_absolute_difference_in_changes_between_members_as_percent_of_their_mean_size": 16.7}, "HSE06-D3 against r²SCAN+rVV10": {"on_each_member's_sign": {"agree": 3, "disagree": 0}, "on_each_pair's_order": {"agree": 3, "disagree": 0}, "mean_difference": -0.0267, "mean_absolute_difference_as_percent_of_the_mean_size": 3.1, "mean_absolute_difference_in_changes_between_members_as_percent_of_their_mean_size": 20.8}, "ωB97M-V against r²SCAN+rVV10": {"on_each_member's_sign": {"agree": 3, "disagree": 0}, "on_each_pair's_order": {"agree": 3, "disagree": 0}, "mean_difference": 0.0933, "mean_absolute_difference_as_percent_of_the_mean_size": 11.0, "mean_absolute_difference_in_changes_between_members_as_percent_of_their_mean_size": 29.2}}}]}